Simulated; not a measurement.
{"series": "Pairs of Al on a site of Si with a defect on a site of O in orthorhombic Si2N2O, at the charge -2", "what_changes": "the partner", "about": "These values are gathered from the members' own records, and the series may have further members that aren't given here. A pair of members is compared in the methods that have both. The methods disagree on it if two put it in opposite orders, each by more than any stated margin, and it's otherwise too close to tell if one is within that margin. Signs are counted likewise. A percentage is null where the mean size is within the margin. Agreement between methods doesn't show that they're right.", "quantities": [{"quantity": "the relaxation volume with the Fermi level tied to the valence band's edge, in Å³", "methods_and_checks": ["Plane-wave PAW DFT, from supercells' stresses, with each method on its own lattice. Against measurements, and as a share of their mean size, HSE06 missed the volumes of 12 dopants in Si, Ge, GaAs and diamond by 20% on average, the pressure shifts of 16 levels in Si, Ge, GaAs and InP by 19%, and the traceless dipoles of 6 defects in Si and diamond by 26%, with every clear sign right. Most of those levels' shifts are largely the band's own. No other host was checked, and so no oxide or nitride."], "members": [{"member": "F on a site of O", "note": "In the search this pair lay above its separated parts at every Fermi level, so it isn't bound, and would last only while they can't move.", "HSE06": 7.3, "DD-r²SCAN": 7.8, "r²SCAN": 9.2}, {"member": "N on a site of O", "note": "In the search this pair lay above its separated parts at every Fermi level, so it isn't bound, and would last only while they can't move.", "HSE06": 11.4, "DD-r²SCAN": 11.7, "r²SCAN": 12.9}], "agreement": {"margin": 0.7, "all methods": {"on_each_member's_sign": {"agree": 2, "disagree": 0}, "on_each_pair's_order": {"agree": 1, "disagree": 0}}, "DD-r²SCAN against HSE06": {"on_each_member's_sign": {"agree": 2, "disagree": 0}, "on_each_pair's_order": {"agree": 1, "disagree": 0}, "mean_difference": 0.4, "mean_absolute_difference_as_percent_of_the_mean_size": 4.3, "mean_absolute_difference_in_changes_between_members_as_percent_of_their_mean_size": 4.9}, "r²SCAN against HSE06": {"on_each_member's_sign": {"agree": 2, "disagree": 0}, "on_each_pair's_order": {"agree": 1, "disagree": 0}, "mean_difference": 1.7, "mean_absolute_difference_as_percent_of_the_mean_size": 18.2, "mean_absolute_difference_in_changes_between_members_as_percent_of_their_mean_size": 9.8}}}]}